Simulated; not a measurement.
{"formula": "HfV4S8", "space_group": "P6_3/mmc", "property": "Bader charges", "method": {"name": "r²SCAN, with Bader's analysis of the density", "program": "our DFT code", "known_error": "In our tests on over 100 crystals, our DFT code's and VASP's mean charges of an element differed by 0.01 e in the median, and by about 0.3 e at most, in perchlorates, where our DFT code's match a calculation with all the electrons."}, "notes": ["Sites are numbered by element in the order of the structure's list, and are given only where an element's atoms differ by 0.05 e or more.", "A Bader charge is not an oxidation state: in a salt it's usually smaller, and in an alloy it also counts how the atoms share the space.", "Our own script averages the atoms' charges, and gives any maximum of the density on a bond between two like atoms of a non-metal or metalloid to those atoms.", "The values leave out spin–orbit coupling.", "The remaining notes are on the crystal's structure and ground state.", "A non-collinear magnetic order, of which none was calculated, may be lower.", "r²SCAN can choose the wrong magnetic order, or give one to a crystal that really has none."], "caution": "The crystal's structure or ground state is in some doubt; see the notes after the results.", "structure": {"cell": {"a": 6.519, "c": 12.458}, "sites": [["Hf", "2a", 0, 0, 0], ["V", "2b", 0, 0, 0.25], ["V", "6h", 0.4916, 0.9832, 0.25], ["S", "4f", "1/3", "2/3", 0.1297], ["S", "12k", 0.1683, 0.3366, 0.6328]], "relaxed_in": "r²SCAN", "starting_structure": "a guess, made by putting other elements into a known structure and scaling its cell"}, "values": {"mean_charges_e": {"Hf": 2.2, "V": 1.41, "S": -0.98}, "charges_of_unlike_sites_e": {"S1": -0.86, "S2": -1.02}, "mean_basin_volumes_Å3": {"Hf": 12.4, "V": 9.5, "S": 22.3}}, "ground_state": {"method": "r²SCAN", "program": "our DFT code", "energy_above_hull_meV_per_atom": 113, "magnetic_order": "antiferromagnetic"}, "notes_on_the_results": {"notes": ["The remaining notes are on the crystal's structure and ground state.", "In its magnetic order, a distortion shifts atoms by up to 0.01 Å, which is averaged out in the structure that is given.", "Without a U, the gap in r²SCAN of a compound with moments on an open d shell can be several times too narrow."]}, "run_times": {"this_property": ["Our DFT code, r²SCAN single point with Bader charges (52 atoms, 128 k-points, spin-polarised): 11 min on 16 vCPUs (AMD EPYC)."]}}